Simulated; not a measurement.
{"formula": "BTe", "space_group": "R-3m", "property": "effective masses", "method": {"name": "r²SCAN+rVV10 without spin–orbit coupling or phonons, as the bare bands' conductivity masses, averaged over each edge's carriers at 300 K", "program": "The DFT code and BoltzTraP2 26.3.1", "known_error": "In our tests against HSE06 with spin–orbit coupling, r²SCAN's mean masses were 8% off for the electrons of 12 semiconductors and 13% off for the holes of nine, which were mostly too light."}, "notes": ["A carrier's mass is the harmonic mean over directions.", "The distance to the next band is the least at one k-point, among the states within 0.1 eV of the edge.", "Spin–orbit coupling on its heavy atoms can change the masses markedly.", "Coordinates of k are in the reciprocal axes of the conventional cell.", "The remaining notes are on the crystal's structure and ground state.", "The gap in r²SCAN+rVV10 is typically 20 to 30% too narrow, by our tests.", "With spin–orbit coupling a gap in r²SCAN+rVV10 is usually too narrow, so it needn't be nearer the real one than the gap without."], "values": {"electron_mass_mₑ": 0.31, "electron_masses_by_direction_mₑ": {"in the ab plane": 0.23, "along c": 0.91}, "electron_density_of_states_mass_mₑ": 0.83, "effective_density_of_conduction_states_at_300_K_per_cm3": 1.9e+19, "conduction_bottom_at": "zone-boundary point k = (0.5, 0, 0.5)", "distance_to_the_next_conduction_band_eV": 0.22, "hole_mass_mₑ": 0.54, "hole_masses_by_direction_mₑ": {"in the ab plane": 1.2, "along c": 0.26}, "hole_density_of_states_mass_mₑ": 0.76, "effective_density_of_valence_states_at_300_K_per_cm3": 1.7e+19, "valence_top_at": "zone-boundary point k = (0, 0, 1.5)", "distance_to_the_next_valence_band_eV": 0.19}, "structure": {"cell": {"a": 3.572, "c": 22.511}, "sites": [["B", "6c", 0, 0, 0.0372], ["Te", "6c", 0, 0, 0.2507]], "relaxed_in": "r²SCAN+rVV10", "starting_structure": "a guess, made by putting other elements into a known structure and scaling its cell"}, "ground_state": {"method": "r²SCAN+rVV10", "program": "dft", "energy_above_hull_meV_per_atom": 130, "magnetic_order": "none"}, "run_times": {"this_property": ["r²SCAN+rVV10 single point with band energies, 6 runs (4 atoms, 121 k-points): from 6 s (bands at 43 k-points) to 15 s (bands at 320 k-points) on 4 vCPUs (AMD EPYC), summing to 61 s.", "BoltzTraP2, band interpolation and Boltzmann transport (4 atoms, 5 bands, 628 irreducible k-points): 52 s on 4 vCPUs (AMD EPYC).", "Together these used 7.5 vCPU-minutes."]}}